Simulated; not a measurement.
{"formula": "AuIn5Te8", "space_group": "C2", "property": "lattice thermal conductivity", "of": {"temperature_K": 300}, "method": {"name": "the phonons' Boltzmann equation with three-phonon, four-phonon and isotope scattering, and wave-like tunnelling between branches, on forces from r²SCAN+rVV10", "program": "The DFT code, phono3py 4.13 and FourPhonon 1.3, with our own scripts for the force constants", "known_error": "In our test of r²SCAN near 300 K on 44 crystals that are bonded in three dimensions, it lay typically 13% above single crystals' measured values and 50% above polycrystals', and one in ten was off by a factor of 2."}, "notes": ["The crystal is taken as perfectly ordered, and any mixing of its elements on one kind of site, as in a solid solution, would usually lower the conductivity, and greatly if their masses differ widely.", "The conductivity is a mean over directions, for the perfect lattice as it is at 0 K, whether or not that survives to this temperature.", "The force constants were fitted to the forces in 142 randomly displaced supercells, with Born charges found by perturbation theory with r²SCAN.", "The strongest bonds set the cubic forces' share, which says little of a loosely held atom.", "The carriers' medians are weighted by the heat that each mode carries, and that of the free path needn't be the product of the other two. These medians follow whichever modes still carry the heat, so more scattering can raise them.", "Branches are counted from the lowest at each wavevector.", "The phonons' mesh has 490 wavevectors, and a listed mode's share of the heat is that of all its equivalent wavevectors together. The modes nearest Γ also stand for the longer waves that the mesh misses, so their shares, and those of the lowest frequencies, depend on the mesh. The four-phonon rates are sampled at random, so the lifetime and share of a mode that is scattered mostly that way can be far off.", "Tunnelling between branches is in the conductivity, and is left out of the shares of the heat and of the medians.", "An element's sites are numbered in the order in which the structure lists them.", "Wavevectors q are in the reciprocal axes of the conventional cell.", "The values leave out spin–orbit coupling.", "The remaining notes are on the crystal's structure and ground state.", "The ground state's two gaps alone don't show whether spin–orbit coupling has inverted the bands.", "Without spin–orbit coupling, a narrow gap in r²SCAN+rVV10 of a compound of Sb, Te, Hg or Tl can be too wide as well as too narrow.", "With spin–orbit coupling a gap in r²SCAN+rVV10 is usually too narrow, unless the bands are inverted, so it needn't be nearer the real one than the gap without."], "values": {"conductivity_W_per_m_K": 0.9, "conductivity_by_axis_W_per_m_K": {"a": 0.92, "b": 0.82, "c": 0.96}, "isotopically_pure_conductivity_W_per_m_K": 0.9, "conductivity_in_100_nm_grains_W_per_m_K": 0.63, "conductivity_by_axis_within_one_100_nm_grain_W_per_m_K": {"a": 0.67, "b": 0.55, "c": 0.67}, "frequency_below_which_heat_is_carried_in_100_nm_grains_cm-1": {"50%": 27, "90%": 60}, "percent_of_heat_by_the_lowest_three_branches_in_100_nm_grains": 51, "lattice_thermal_diffusivity_mm2_per_s": 0.78, "isochoric_heat_capacity_MJ_per_m3_K": 1.16, "heat_carriers": {"median_free_path_nm": 33, "median_speed_km_per_s": 1.3, "median_lifetime_ps": 22, "percent_of_heat_capacity_that_carries_half_the_heat": 0.63}, "frequency_below_which_heat_is_carried_cm-1": {"50%": 19, "90%": 53}, "percent_of_heat_by_frequency_cm-1": {"0 to 10": 8, "10 to 20": 44, "20 to 30": 15, "30 to 40": 11, "40 to 50": 10, "50 to 60": 5, "60 to 70": 2, "over 70": 4}, "percent_of_heat_by_branch": {"1": 27, "2": 23, "3": 16, "4": 3, "5": 3, "6": 4, "7 to 42": 24}, "modes_that_carry_the_most_heat": [{"branch": 3, "at": "q = (0, 1/5, 0)", "equivalent_wavevectors": 2, "frequency_cm-1": 14, "speed_km_per_s": 2.5, "lifetime_ps": 76, "percent_of_heat": 3.7}, {"branch": 3, "at": "q = (0, 0, 1/7)", "equivalent_wavevectors": 2, "frequency_cm-1": 15, "speed_km_per_s": 2.7, "lifetime_ps": 54, "percent_of_heat": 3.0}, {"branch": 2, "at": "q = (0, 0, 1/7)", "equivalent_wavevectors": 2, "frequency_cm-1": 11, "speed_km_per_s": 1.9, "lifetime_ps": 92, "percent_of_heat": 2.6}, {"branch": 2, "at": "q = (1/7, 0, 0)", "equivalent_wavevectors": 2, "frequency_cm-1": 10, "speed_km_per_s": 1.8, "lifetime_ps": 93, "percent_of_heat": 2.5}, {"branch": 1, "at": "q = (1/7, 0, 0)", "equivalent_wavevectors": 2, "frequency_cm-1": 6, "speed_km_per_s": 1.2, "lifetime_ps": 210, "percent_of_heat": 2.2}, {"branch": 1, "at": "q = (0, 0, 1/7)", "equivalent_wavevectors": 2, "frequency_cm-1": 6, "speed_km_per_s": 1.1, "lifetime_ps": 220, "percent_of_heat": 2.2}, {"branch": 1, "at": "q = (0, 1/5, 1/7)", "equivalent_wavevectors": 4, "frequency_cm-1": 10, "speed_km_per_s": 1.3, "lifetime_ps": 96, "percent_of_heat": 2.1}, {"branch": 1, "at": "q = (0, 1/5, 0)", "equivalent_wavevectors": 2, "frequency_cm-1": 9, "speed_km_per_s": 1.7, "lifetime_ps": 91, "percent_of_heat": 2.0}], "heat_capacity_weighted_anharmonic_linewidth_percent_of_frequency": 2.3, "cubic_forces_at_classical_thermal_displacements_percent_of_harmonic": 21, "four_phonon_percent_of_heat_carrying_phonons_scattering": 22, "tunnelling_percent_of_conductivity": 9}, "structure": {"cell": {"a": 8.832, "b": 12.441, "c": 8.834, "beta": 90.15}, "sites": [["Au", "2a", 0, 0, 0], ["In", "2a", 0, 0.485, 0], ["In", "2b", 0, 0.0086, 0.5], ["In", "2b", 0, 0.4952, 0.5], ["In", "4c", 0.2367, 0.2466, 0.2431], ["Te", "4c", 0.0194, 0.6331, 0.2474], ["Te", "4c", 0.034, 0.1334, 0.7575], ["Te", "4c", 0.2396, 0.8619, 0.0261], ["Te", "4c", 0.2453, 0.8603, 0.4751]], "relaxed_in": "r²SCAN+rVV10", "starting_structure": "a guess, made by putting other elements into another crystal's structure, and relaxing or resizing it with learned potentials"}, "ground_state": {"method": "r²SCAN+rVV10", "program": "dft", "energy_above_hull_meV_per_atom": 0, "magnetic_order": "none"}, "notes_on_the_results": {"notes": ["The conductivity would be 32% higher without four-phonon scattering, and 1% lower in the relaxation-time approximation.", "Our own correction for the longest sound waves, which phono3py's mesh samples poorly, gives 15% of the conductivity.", "The grains' walls are taken to scatter every phonon. The conductivity in grains includes 0.08 W/(m K) of tunnelling, which was calculated again with the walls' scattering added to the modes' widths. The values by axis within one grain include tunnelling.", "Tunnelling isn't calculated again for the mean values without four-phonon scattering and with one isotope of each element, but is held at 0.08 W/(m K).", "By the fitted force constants, the lowest optical mode at Γ is 22 cm⁻¹, with 50% of its kinetic energy on Te (20% on Te1 and 16% on Te2), 33% on In (16% on In4) and 17% on Au; and the lowest mode of the waves that double the cell, at q = (0, 0, 1/2), is 18 cm⁻¹, moving the atoms mostly along a, with 43% of its kinetic energy on Te (25% on Te3), 36% on Au and 21% on In. Under 40 cm⁻¹ the fit can be off by tens of cm⁻¹, and can hide a weak instability. A mode can be low because its atoms are heavy, so these shares needn't show which atom is held most loosely.", "A separate calculation of its harmonic spectrum, by frozen waves, found no imaginary mode at its own wavevectors."]}, "run_times": {"this_property": ["Drawing of randomly displaced supercells: 1 s on 4 vCPUs (AMD EPYC).", "r²SCAN+rVV10 single point, 146 runs: from 17 s (42 atoms, 18 k-points) to 3.5 min (70 atoms, 18 k-points) on 16 vCPUs, summing to 3.3 h.", "r²SCAN DFPT permittivity and Born charges with their ground state (14 atoms, 72 k-points, further k-points of its own for the field's response): 7.0 min on 16 vCPUs (Intel Xeon).", "phono3py and FourPhonon, phonon Boltzmann transport with three-phonon scattering and randomly sampled four-phonon processes, after a fit of force constants to given forces (14 atoms, 490 three-phonon q-points): 10 min on 16 vCPUs (Intel Xeon).", "Together these used 58 vCPU-hours."]}}